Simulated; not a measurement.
{"series": "Ordered monolayers: R–COOH → RCOO* + ½ H₂; bare TiN(100); 3.74 molecules per nm²", "what_changes": "the tail", "about": "These values are gathered from the members' own records, and the series may have further members that aren't given here. A pair of members is compared in the methods that have both. The methods disagree on it if two put it in opposite orders, each by more than any stated margin, and it's otherwise too close to tell if one is within that margin. Signs are counted likewise. A percentage is null where the mean size is within the margin. Agreement between methods doesn't show that they're right.", "quantities": [{"quantity": "the energy of the equation, per molecule, in eV", "methods_and_checks": ["Plane-wave PAW DFT in VASP 6.6.1, at 0 K with no vibrations. rev-vdW-DF2 relaxed the structures, and r²SCAN+rVV10, optB88-vdW and BEEF-vdW are single points on those. These calculations missed our marks against measured monolayers, as their changes of work function are off by 69 to 87%, mostly too negative, and their energies are unchecked. A second, harder search of 55 random layers found a packing over 0.1 eV lower for 3 of them, by up to 0.3 eV (16%). It moved their changes of work function, which depend strongly on the packing, by about 0.14 eV (12%) on average, and by up to 1.6 eV."], "members": [{"member": "R = ethyl", "rev-vdW-DF2": -2.37, "r²SCAN+rVV10": -2.62, "optB88-vdW": -2.6, "BEEF-vdW": -2.16}, {"member": "R = butyl", "rev-vdW-DF2": -2.54, "r²SCAN+rVV10": -2.8, "optB88-vdW": -2.84, "BEEF-vdW": -2.32}, {"member": "R = 1H,1H,2H,2H-perfluorohexyl", "rev-vdW-DF2": -2.59, "r²SCAN+rVV10": -3.0, "optB88-vdW": -3.05, "BEEF-vdW": -2.49}, {"member": "R = pentafluorophenyl", "rev-vdW-DF2": -2.75, "r²SCAN+rVV10": -3.08, "optB88-vdW": -3.11, "BEEF-vdW": -2.58}, {"member": "R = phenyl", "rev-vdW-DF2": -2.56, "r²SCAN+rVV10": -2.84, "optB88-vdW": -2.84, "BEEF-vdW": -2.34}, {"member": "R = benzyl", "rev-vdW-DF2": -2.62, "r²SCAN+rVV10": -2.91, "optB88-vdW": -2.95, "BEEF-vdW": -2.33}, {"member": "R = octyl", "rev-vdW-DF2": -2.88, "r²SCAN+rVV10": -3.14, "optB88-vdW": -3.31, "BEEF-vdW": -2.63}, {"member": "R = 1H,1H,2H,2H-perfluorodecyl", "rev-vdW-DF2": -2.8, "r²SCAN+rVV10": -3.33, "optB88-vdW": -3.5, "BEEF-vdW": -2.8}, {"member": "R = 11-aminoundecyl", "rev-vdW-DF2": -3.23, "r²SCAN+rVV10": -3.51, "optB88-vdW": -3.8, "BEEF-vdW": -2.94}, {"member": "R = 11-hydroxyundecyl", "rev-vdW-DF2": -3.22, "r²SCAN+rVV10": -3.5, "optB88-vdW": -3.78, "BEEF-vdW": -2.89}, {"member": "R = undec-10-enyl", "rev-vdW-DF2": -3.11, "r²SCAN+rVV10": -3.39, "optB88-vdW": -3.64, "BEEF-vdW": -2.82}, {"member": "R = 12,12,12-trifluorododecyl", "rev-vdW-DF2": -3.17, "r²SCAN+rVV10": -3.48, "optB88-vdW": -3.79, "BEEF-vdW": -2.83}, {"member": "R = biphenyl-4-yl", "rev-vdW-DF2": -2.86, "r²SCAN+rVV10": -3.14, "optB88-vdW": -3.27, "BEEF-vdW": -2.62}, {"member": "R = dodecyl", "rev-vdW-DF2": -3.22, "r²SCAN+rVV10": -3.48, "optB88-vdW": -3.79, "BEEF-vdW": -2.92}, {"member": "R = octadecyl", "rev-vdW-DF2": -3.74, "r²SCAN+rVV10": -4.0, "optB88-vdW": -4.52, "BEEF-vdW": -3.37}], "agreement": {"margin": 0.1, "all methods": {"on_each_member's_sign": {"agree": 15, "disagree": 0}, "on_each_pair's_order": {"agree": 80, "disagree": 0, "too_close_to_tell": 25}}, "r²SCAN+rVV10 against rev-vdW-DF2": {"on_each_member's_sign": {"agree": 15, "disagree": 0}, "on_each_pair's_order": {"agree": 83, "disagree": 0, "too_close_to_tell": 22}, "mean_difference": -0.304, "mean_absolute_difference_as_percent_of_the_mean_size": 10.4, "mean_absolute_difference_in_changes_between_members_as_percent_of_their_mean_size": 15.9}, "optB88-vdW against rev-vdW-DF2": {"on_each_member's_sign": {"agree": 15, "disagree": 0}, "on_each_pair's_order": {"agree": 87, "disagree": 0, "too_close_to_tell": 18}, "mean_difference": -0.475, "mean_absolute_difference_as_percent_of_the_mean_size": 16.3, "mean_absolute_difference_in_changes_between_members_as_percent_of_their_mean_size": 45.3}, "BEEF-vdW against rev-vdW-DF2": {"on_each_member's_sign": {"agree": 15, "disagree": 0}, "on_each_pair's_order": {"agree": 80, "disagree": 0, "too_close_to_tell": 25}, "mean_difference": 0.241, "mean_absolute_difference_as_percent_of_the_mean_size": 8.3, "mean_absolute_difference_in_changes_between_members_as_percent_of_their_mean_size": 25.4}}}, {"quantity": "the change of work function, in eV", "methods_and_checks": ["Plane-wave PAW DFT in VASP 6.6.1, at 0 K with no vibrations. rev-vdW-DF2 relaxed the structures, and r²SCAN+rVV10, optB88-vdW and BEEF-vdW are single points on those. These calculations missed our marks against measured monolayers, as their changes of work function are off by 69 to 87%, mostly too negative, and their energies are unchecked. A second, harder search of 55 random layers found a packing over 0.1 eV lower for 3 of them, by up to 0.3 eV (16%). It moved their changes of work function, which depend strongly on the packing, by about 0.14 eV (12%) on average, and by up to 1.6 eV."], "members": [{"member": "R = ethyl", "rev-vdW-DF2": 0.07, "r²SCAN+rVV10": 0.18, "optB88-vdW": 0.12, "BEEF-vdW": 0.22}, {"member": "R = butyl", "rev-vdW-DF2": 0.16, "r²SCAN+rVV10": 0.27, "optB88-vdW": 0.2, "BEEF-vdW": 0.28}, {"member": "R = 1H,1H,2H,2H-perfluorohexyl", "rev-vdW-DF2": 2.15, "r²SCAN+rVV10": 2.26, "optB88-vdW": 2.21, "BEEF-vdW": 2.32}, {"member": "R = pentafluorophenyl", "rev-vdW-DF2": 1.7, "r²SCAN+rVV10": 1.79, "optB88-vdW": 1.75, "BEEF-vdW": 1.87}, {"member": "R = phenyl", "rev-vdW-DF2": -0.19, "r²SCAN+rVV10": -0.08, "optB88-vdW": -0.17, "BEEF-vdW": -0.06}, {"member": "R = benzyl", "rev-vdW-DF2": 0.4, "r²SCAN+rVV10": 0.52, "optB88-vdW": 0.43, "BEEF-vdW": 0.52}, {"member": "R = octyl", "rev-vdW-DF2": 0.15, "r²SCAN+rVV10": 0.26, "optB88-vdW": 0.19, "BEEF-vdW": 0.28}, {"member": "R = 1H,1H,2H,2H-perfluorodecyl", "rev-vdW-DF2": 2.24, "r²SCAN+rVV10": 2.36, "optB88-vdW": 2.3, "BEEF-vdW": 2.41}, {"member": "R = 11-aminoundecyl", "rev-vdW-DF2": -0.32, "r²SCAN+rVV10": -0.22, "optB88-vdW": -0.27, "BEEF-vdW": -0.17}, {"member": "R = 11-hydroxyundecyl", "rev-vdW-DF2": 0.61, "r²SCAN+rVV10": 0.72, "optB88-vdW": 0.66, "BEEF-vdW": 0.75}, {"member": "R = undec-10-enyl", "rev-vdW-DF2": 0.43, "r²SCAN+rVV10": 0.55, "optB88-vdW": 0.47, "BEEF-vdW": 0.55}, {"member": "R = 12,12,12-trifluorododecyl", "rev-vdW-DF2": 0.97, "r²SCAN+rVV10": 1.08, "optB88-vdW": 1.02, "BEEF-vdW": 1.11}, {"member": "R = biphenyl-4-yl", "rev-vdW-DF2": -0.15, "r²SCAN+rVV10": -0.04, "optB88-vdW": -0.13, "BEEF-vdW": -0.03}, {"member": "R = dodecyl", "rev-vdW-DF2": 0.16, "r²SCAN+rVV10": 0.26, "optB88-vdW": 0.21, "BEEF-vdW": 0.29}, {"member": "R = octadecyl", "rev-vdW-DF2": 0.14, "r²SCAN+rVV10": 0.25, "optB88-vdW": 0.18, "BEEF-vdW": 0.27}], "agreement": {"margin": 0.3, "all methods": {"on_each_member's_sign": {"agree": 7, "disagree": 0, "too_close_to_tell": 8}, "on_each_pair's_order": {"agree": 74, "disagree": 0, "too_close_to_tell": 31}}, "r²SCAN+rVV10 against rev-vdW-DF2": {"on_each_member's_sign": {"agree": 7, "disagree": 0, "too_close_to_tell": 8}, "on_each_pair's_order": {"agree": 75, "disagree": 0, "too_close_to_tell": 30}, "mean_difference": 0.109, "mean_absolute_difference_as_percent_of_the_mean_size": 16.7, "mean_absolute_difference_in_changes_between_members_as_percent_of_their_mean_size": 0.9}, "optB88-vdW against rev-vdW-DF2": {"on_each_member's_sign": {"agree": 7, "disagree": 0, "too_close_to_tell": 8}, "on_each_pair's_order": {"agree": 76, "disagree": 0, "too_close_to_tell": 29}, "mean_difference": 0.0433, "mean_absolute_difference_as_percent_of_the_mean_size": 6.6, "mean_absolute_difference_in_changes_between_members_as_percent_of_their_mean_size": 1.5}, "BEEF-vdW against rev-vdW-DF2": {"on_each_member's_sign": {"agree": 7, "disagree": 0, "too_close_to_tell": 8}, "on_each_pair's_order": {"agree": 75, "disagree": 0, "too_close_to_tell": 30}, "mean_difference": 0.139, "mean_absolute_difference_as_percent_of_the_mean_size": 21.2, "mean_absolute_difference_in_changes_between_members_as_percent_of_their_mean_size": 2.4}}}]}